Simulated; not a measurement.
{"material": "amorphous Sb₁₇Ge₁₆Se₆₇", "family": "chalcogenide glasses", "design": {"Ge": 16, "As": 0, "Sb": 17, "Si": 0, "Ga": 0, "chalcogens": {"Se": 100}}, "nominal_atomic_percent": {"Sb": 17, "Ge": 16, "Se": 67.0}, "method": "One small cell of this glass, which a learned potential quenched from the melt. r²SCAN-D3 in the DFT code relaxed the atoms without spin, in a cell whose volume the potential had set, and HSE06 was run on the result. A gap lies between a cell's highest filled and lowest empty levels at Γ. The gap without tail states leaves about four orbitals per hundred atoms out of each band. The formation energy is from the elements' crystals, with no correction. The quench is many orders of magnitude faster than any real melt's, and the glass has no hydrogen or pores, so a deposited film may be denser or lighter. This composition may crystallise or unmix when it is really melted. In tests r²SCAN-D3 lowered the potential's resting cells by 20 to 75 meV/atom, so the potential's structures are approximate.", "check_against_measurements": "None of these values has been checked against measurements.", "atoms_in_the_cell": {"Ge": 13, "Sb": 14, "Se": 54}, "shows_crystalline_order": false, "formation_energy_ev_per_atom": -0.187, "relaxation": {"converged": true, "steps": 12, "energy_change_ev": -1.652, "largest_force_left_ev_per_angstrom": 0.048}, "structure_from_the_learned_potential": {"cubic_cell_side_angstrom": 13.633, "positions_angstrom": {"Ge": [[12.95, 9.445, 11.32], [13.611, 12.152, 8.674], [11.45, 5.158, 5.451], [11.522, 10.369, 0.712], [8.021, 11.559, 9.34], [2.513, 0.014, 10.752], [0.498, 7.469, 6.122], [5.524, 6.138, 2.895], [13.315, 0.538, 6.379], [5.694, 9.505, 1.336], [6.981, 13.591, 4.907], [4.255, 6.9, 12.794], [0.779, 2.747, 12.265]], "Sb": [[12.323, 5.769, 13.313], [3.409, 8.876, 4.496], [10.002, 6.263, 2.361], [9.338, 12.435, 2.778], [1.386, 1.571, 3.24], [6.59, 8.676, 8.803], [5.595, 0.954, 10.03], [10.729, 5.616, 9.131], [7.528, 5.577, 6.904], [2.583, 8.261, 9.799], [2.619, 4.605, 1.091], [5.175, 3.081, 5.549], [10.097, 13.199, 11.342], [4.183, 12.895, 2.421]], "Se": [[5.675, 8.794, 12.68], [8.919, 1.425, 12.815], [0.831, 8.91, 4.272], [5.328, 5.206, 0.636], [4.483, 13.267, 11.996], [8.15, 5.877, 9.481], [0.056, 3.87, 10.304], [10.985, 8.888, 12.552], [8.123, 11.564, 11.708], [7.695, 1.023, 2.93], [8.577, 11.885, 5.242], [6.703, 11.616, 1.261], [1.003, 10.542, 12.61], [12.508, 6.834, 2.038], [11.296, 12.667, 0.252], [3.429, 9.761, 1.989], [7.022, 1.57, 6.651], [11.356, 3.583, 10.709], [6.029, 3.154, 11.356], [9.023, 9.575, 8.525], [3.036, 3.311, 12.519], [1.678, 1.695, 5.813], [8.403, 2.982, 11.174], [2.07, 6.964, 0.102], [11.677, 0.038, 3.313], [12.134, 8.264, 7.165], [0.182, 5.217, 5.386], [10.663, 3.824, 7.253], [10.346, 9.85, 2.656], [0.215, 9.993, 1.125], [3.448, 6.29, 3.991], [3.907, 1.929, 2.598], [11.315, 1.253, 5.296], [9.807, 5.178, 0.017], [4.818, 12.563, 4.91], [5.823, 11.23, 8.536], [6.542, 7.932, 6.335], [13.576, 11.818, 6.319], [10.594, 7.394, 5.545], [4.043, 6.201, 10.532], [6.857, 4.465, 3.984], [10.565, 4.039, 3.57], [6.859, 8.12, 2.891], [5.229, 4.624, 7.624], [13.013, 0.816, 8.712], [0.159, 7.456, 10.355], [13.218, 3.413, 0.577], [2.138, 11.649, 9.464], [9.043, 13.586, 8.794], [0.596, 0.387, 12.116], [11.897, 10.897, 9.723], [3.216, 1.679, 9.217], [1.591, 12.674, 2.988], [2.541, 7.283, 7.365]]}}, "structure_relaxed_by_dft": {"cubic_cell_side_angstrom": 13.633, "positions_angstrom": {"Ge": [[13.012, 9.616, 11.224], [13.415, 12.168, 8.533], [11.808, 5.253, 5.638], [11.588, 10.344, 0.777], [8.065, 11.594, 9.184], [2.315, 13.593, 10.73], [0.9, 7.542, 6.298], [5.555, 5.925, 2.839], [12.905, 0.539, 6.378], [5.947, 9.357, 1.297], [6.852, 13.422, 4.76], [4.289, 6.77, 12.828], [0.677, 2.835, 12.116]], "Sb": [[12.209, 6.086, 13.294], [3.789, 8.868, 4.397], [10.29, 6.378, 2.705], [9.243, 12.146, 2.78], [0.85, 1.357, 3.011], [6.534, 8.68, 8.656], [5.494, 0.777, 10.109], [10.66, 6.071, 9.266], [7.595, 5.374, 6.953], [2.82, 8.29, 9.95], [2.351, 4.564, 1.027], [5.075, 2.927, 5.576], [10.074, 13.157, 11.311], [4.017, 13.166, 2.329]], "Se": [[5.774, 8.594, 12.665], [9.466, 1.665, 12.71], [1.209, 9.081, 4.512], [5.263, 4.998, 0.597], [4.253, 12.953, 11.908], [8.061, 5.877, 9.509], [13.54, 4.037, 10.216], [11.052, 8.981, 12.476], [7.763, 11.97, 11.527], [7.569, 0.725, 2.717], [8.314, 11.611, 5.165], [6.996, 11.427, 1.356], [0.957, 10.772, 12.585], [12.712, 6.97, 2.1], [10.933, 12.589, 0.46], [3.7, 9.818, 1.956], [7.038, 1.471, 6.444], [11.301, 4.163, 11.028], [6.115, 2.792, 11.631], [8.982, 9.387, 9.012], [2.941, 3.244, 12.509], [1.08, 1.786, 5.566], [8.371, 2.927, 11.061], [2.122, 7.055, 0.048], [11.266, 0.29, 3.378], [12.52, 8.163, 7.42], [0.564, 5.274, 5.652], [10.94, 4.152, 7.55], [10.5, 9.765, 2.753], [0.249, 9.777, 0.962], [3.479, 6.298, 3.824], [3.339, 2.128, 2.662], [10.798, 1.136, 5.493], [9.786, 5.454, 0.338], [4.574, 12.747, 4.824], [6.034, 11.242, 8.026], [6.82, 7.768, 6.252], [13.265, 11.836, 6.207], [11.08, 7.537, 5.616], [4.039, 6.067, 10.573], [6.775, 4.216, 3.922], [10.909, 4.087, 3.805], [6.982, 7.819, 2.801], [5.307, 4.408, 7.673], [13.003, 0.85, 8.736], [0.29, 7.655, 10.227], [13.283, 3.671, 0.472], [1.885, 11.6, 9.453], [9.415, 13.416, 8.627], [0.361, 0.468, 12.043], [11.783, 10.872, 9.65], [3.101, 1.652, 9.304], [1.52, 12.531, 2.738], [2.987, 7.451, 7.477]]}}, "run_times": ["a learned potential's quench at 0.5 K/ps in LAMMPS, 4 melts to a run, 4 runs (400 atoms): 5,099 to 5,782 s each on 4 vCPUs (AMD EPYC, Intel Xeon).", "a learned potential's quench of 6 small cells in LAMMPS (81 atoms): 188 s on 4 vCPUs (AMD EPYC).", "r²SCAN-D3 relaxation, 6 runs (81 to 82 atoms): 154 to 469 s each on 16 vCPUs (AMD EPYC, Intel Xeon).", "r²SCAN-D3 single point, 6 runs (81 to 82 atoms): 14 to 42 s each on 16 vCPUs (Intel Xeon).", "HSE06 single point, 6 runs (81 to 82 atoms): 44 to 81 s each on 16 vCPUs (Intel Xeon)."]}